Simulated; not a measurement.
{"material": "Pbcn MgNb₂O₆(100) on P-3m1 Ba₃MgNb₂O₉(0001)", "family": "junctions of semiconductors and insulators", "design": {"substrate": "Ba3MgNb2O9", "film": "MgNb2O6", "fit": 1}, "method": "One abrupt interface between two stoichiometric slabs in vacuum, at 0 K, with the film strained to the substrate. Indices are on the axes of each space group's standard setting. Each crystal was relaxed beforehand in r²SCAN+rVV10 in VASP. The learned potential PET-MAD ranked its faces and endings, and with D3 chose the arrangement, and but for magnetic metals and some other magnets set the film's thinning and inner displacements and each slab's far face, which DFT holds as they are. r²SCAN+rVV10 in our DFT code (PAW, 480 eV, dipole correction) relaxed up to 6 Å on each side of the interface, and the same atoms of each slab alone, for up to three pairs of endings. The values are those of the pair with the highest work of separation less the cost of its two cuts, which is the potential's less what the bare slabs gain in DFT. Band edges are those of the unstrained bulk crystals in HSE06, plus any spin–orbit shift from r²SCAN in VASP, lined up by the atoms' potentials in each slab's middle, and followed to the interface along any field there.", "check_against_measurements": {"summary": "The valence offsets were compared with published measurements on 103 pairs, whatever face was measured, and the conduction offsets on 40, many of them derived from measured gaps. They were 0.91 and 0.93 eV off (root mean square). Half of the valence offsets were within 0.38 eV, but 19 missed by over 1 eV, and the worst by 3.9 eV. Sorted afterwards, those with a face that is said to be made neutral by a partly filled plane, or with a warning of a field, did no better than predicting no change, and those with a gap of over 6 eV were about 1.2 eV off. The work and the dipole are unchecked. About a fifth of the library was added after this comparison: most of its magnets, ordered alloys and semimetals, every crystal of over 24 atoms, and those with Pr, Nd or a noble gas.", "properties": {"valence offset": {"bar": "missed, with a mean error in a change of 0.92 eV, against a bar of 0.35 and 1.76 for predicting no change", "least_change_taken_as_resolved": "0.95 eV"}, "conduction offset": {"bar": "missed, with a mean error in a change of 0.70 eV, against a bar of 0.35 and 1.42 for predicting no change", "least_change_taken_as_resolved": "0.95 eV"}}}, "warnings": ["Only those faces of MgNb₂O₆ that have small cells were tried, so it may have one of lower energy.", "Nothing tests how far the two crystals would react in time, or whether this interface could be grown. Other faces, endings or oxygen contents can give very different values."], "caution": "Some of these results are doubtful; see the notes after them.", "substrate": {"formula": "Ba3MgNb2O9", "space_group": "P-3m1", "lattice_lengths_A": [5.762, 5.762, 7.072], "face": "(0001)", "cells_in_the_ending": 2, "outer_planes_before_relaxing": "Mg, Ba₂O₆ at 1.2 Å, Nb₂ at 2.3 Å", "on_the_relaxed_bare_face": "each element's outermost atom lies at a depth of 0.0 Å for Mg, 0.6 Å for O, 0.7 Å for Ba and 1.7 Å for Nb", "hse06_gap_eV": 4.26, "r2scan_rvv10_gap_without_spin_orbit_coupling_eV": 3.29, "spin_orbit_coupling_included": true, "bare_ionisation_energy_eV": 4.9, "bare_electron_affinity_eV": 0.64}, "film": {"formula": "MgNb2O6", "space_group": "Pbcn", "lattice_lengths_A": [14.157, 5.684, 5.014], "face": "(100)", "cells_in_the_ending": 1, "outer_planes_before_relaxing": "Mg, O₄ at 1.2 Å, Nb₂ at 2.3 Å (the cut goes through a plane of Mg₂, and leaves it partly filled, with Mg)", "on_the_relaxed_bare_face": "each element's outermost atom lies at a depth of 0.0 Å for Mg, 0.4 Å for O and 1.7 Å for Nb", "note": "The lattice lengths are the unstrained crystal's, and the bare levels the strained film's.", "hse06_gap_eV": 5.18, "r2scan_rvv10_gap_without_spin_orbit_coupling_eV": 4.09, "spin_orbit_coupling_included": true, "bare_ionisation_energy_eV": 6.32, "bare_electron_affinity_eV": 1.14}, "fit": "2 cells of MgNb₂O₆(100) on 2 of Ba₃MgNb₂O₉(0001), with [010] along [2-1-10], in 57.5 Å² and 198 atoms; the film is strained by +1.4% and −0.5% in the plane and −0.3% along its normal", "values": {"valence_offset_eV": -0.73, "conduction_offset_eV": 0.19, "work_of_separation_J_per_m2": 2.36, "shortest_distance_across_A": 2.0, "interface_dipole_eV": 0.69, "alignment": "straddling (type I), with the lower conduction edge in Ba₃MgNb₂O₉ and the higher valence edge in Ba₃MgNb₂O₉"}, "standard_errors": {}, "definitions": {"valence_offset_eV": "The film's valence edge less the substrate's.", "conduction_offset_eV": "The film's conduction edge less the substrate's.", "work_of_separation_J_per_m2": "The energy to part the interface into two relaxed slabs, with the film still strained.", "shortest_distance_across_A": "The shortest distance between an atom of the substrate and one of the film.", "interface_dipole_eV": "How far joining raises the film's levels against the substrate's, from where a common vacuum level puts them."}, "search": ["the learned potential PET-MAD, with D3's dispersion, relaxed 32 placings, and has a work of separation of 2.46 J/m² for this one", "Ba₃MgNb₂O₉(0001) is made neutral by a partly filled outer plane, and ends, before relaxing and in 2 cells of its face, in Mg, Ba₂O₆ at 1.2 Å, Nb₂ at 2.3 Å", "MgNb₂O₆ ends, before relaxing and in one cell of its face, in Mg, O₄ at 1.2 Å, Nb₂ at 2.3 Å (the cut goes through a plane of Mg₂, and leaves it partly filled, with Mg)"], "other_endings": [], "bonding": "shortest distance across 2.00 Å (Mg–O, the film's atom first); contacts within 1.17 times their covalent radii and 0.7 Å of both atoms' shortest: Mg–O 8.7 per nm² at 2.00–2.23 Å, O–Mg 5.2 per nm² at 2.04–2.34 Å, O–Ba 8.7 per nm² at 2.75–2.94 Å", "structure": {"cell_A": [[-2.881, 4.99, 0.0], [-8.643, -4.99, 0.0], [0.0, 0.0, 56.0]], "symbols": "Mg Ba Ba O O O O O O Nb Nb Ba O O O Ba O O O Nb Nb O O O O O O Ba Ba Mg Mg Ba Ba O O O O O O Nb Nb Ba O O O Ba O O O Nb Nb O O O O O O Ba Ba Mg Mg Ba Ba O O O O O O Nb Nb Ba O O O Ba O O O Nb Nb O O O O O O Ba Ba Mg Mg O O O O Nb Nb O O O O Nb Nb O O O O Mg Mg O O O O Nb Nb O O O O Nb Nb O O O O Mg Mg O O O O Nb Nb O O O O Nb Nb O O O O Mg Mg O O O O Nb Nb O O O O Nb Nb O O O O Mg Mg O O O O Nb Nb O O O O Nb Nb O O O O Mg Mg O O O O Nb Nb O O O O Nb Nb O O O O Mg", "substrate_atoms": 90, "positions_from_the_learned_potential_A": [[-8.64, -4.99, 7.25], [-3.04, 1.57, 8.02], [-5.62, -3.24, 7.92], [-5.78, 1.7, 8.06], [-4.38, 4.12, 7.84], [-4.29, -0.86, 8.06], [-8.65, -3.25, 7.83], [-7.24, -0.86, 8.03], [-10.01, -0.86, 7.83], [-2.91, -1.68, 8.95], [-8.6, -1.64, 8.93], [-11.52, 0.0, 10.42], [-1.48, 2.47, 10.22], [-4.28, 2.51, 10.26], [-2.85, 0.03, 10.26], [-5.77, -0.0, 10.22], [-4.34, -2.5, 10.27], [-7.22, -2.53, 10.23], [-8.68, -0.0, 10.23], [-2.88, 1.66, 11.51], [-5.75, -3.32, 11.53], [-2.88, 3.28, 12.57], [-4.28, 0.85, 12.57], [-1.48, 0.85, 12.57], [-5.76, -1.71, 12.57], [-7.16, -4.14, 12.57], [-7.24, 0.85, 12.57], [-5.76, 3.33, 12.62], [-8.64, -1.66, 12.62], [0.0, 0.0, 13.8], [-5.76, -0.0, 13.8], [-2.88, 1.66, 14.98], [-5.76, -3.33, 14.98], [-5.76, 1.71, 15.03], [-4.36, 4.14, 15.03], [-4.28, -0.85, 15.03], [-8.64, -3.28, 15.03], [-7.24, -0.85, 15.03], [-10.04, -0.85, 15.03], [-5.76, 3.33, 16.07], [-8.64, -1.66, 16.07], [0.0, 0.0, 17.34], [-1.44, 2.49, 17.34], [-4.32, 2.49, 17.34], [-2.88, -0.0, 17.34], [-5.76, -0.0, 17.34], [-7.2, 2.49, 17.34], [-7.2, -2.49, 17.34], [-8.64, -0.0, 17.34], [-2.88, 1.66, 18.61], [-5.76, -3.33, 18.61], [-2.88, 3.28, 19.64], [-4.28, 0.85, 19.64], [-1.48, 0.85, 19.64], [-5.76, -1.71, 19.64], [-7.16, -4.14, 19.64], [-7.24, 0.85, 19.64], [-5.76, 3.33, 19.69], [-8.64, -1.66, 19.69], [0.0, 0.0, 20.87], [-5.76, -0.0, 20.87], [-2.88, 1.66, 22.05], [-5.76, -3.33, 22.05], [-5.76, 1.71, 22.1], [-4.36, 4.14, 22.1], [-4.28, -0.85, 22.1], [-8.64, -3.28, 22.1], [-7.24, -0.85, 22.1], [-10.04, -0.85, 22.1], [-5.75, 3.33, 23.16], [-8.66, -1.68, 23.16], [-2.89, 4.98, 24.4], [-10.06, -2.48, 24.39], [-4.31, 2.5, 24.38], [-2.88, 0.0, 24.4], [-5.75, -0.0, 24.39], [-7.19, 2.49, 24.43], [-7.18, -2.51, 24.38], [-8.6, 0.02, 24.46], [-2.87, 1.67, 25.73], [-8.7, 1.63, 25.64], [-2.88, 3.33, 26.63], [-4.33, 0.87, 26.62], [-1.44, 0.82, 26.63], [-5.82, -1.64, 26.68], [-7.18, -4.11, 26.73], [-7.3, 1.04, 26.89], [-2.83, -1.62, 26.73], [-8.73, -1.66, 27.17], [-5.68, 0.08, 27.84], [-10.17, 0.64, 48.75], [-9.97, -1.15, 48.35], [-4.17, 3.84, 48.31], [-2.91, 0.97, 47.94], [-8.85, -3.65, 47.99], [-8.86, -1.79, 47.1], [-1.34, 0.1, 47.03], [-1.47, 2.06, 45.87], [-7.21, -2.99, 45.85], [-8.65, -0.42, 45.72], [-2.87, 4.54, 45.72], [-2.75, 2.57, 44.5], [-10.29, 0.64, 44.48], [-10.21, -1.21, 43.58], [-4.34, 3.57, 43.58], [-2.85, 1.18, 43.36], [-8.67, -3.71, 43.36], [-8.78, -1.93, 42.24], [-1.36, 0.17, 42.24], [-7.3, -2.93, 41.13], [-1.47, 1.96, 41.12], [-2.81, 4.45, 40.91], [-8.68, -0.33, 40.91], [-10.28, 0.66, 39.99], [-2.73, 2.57, 39.99], [-4.36, 3.69, 38.8], [-10.12, -1.3, 38.8], [-8.68, -3.79, 38.63], [-2.92, 1.19, 38.63], [-1.29, 0.07, 37.43], [-8.84, -1.83, 37.43], [-7.24, -2.83, 36.52], [-1.36, 1.95, 36.52], [-2.91, 4.45, 36.3], [-8.74, -0.43, 36.3], [-2.79, 2.67, 35.19], [-10.22, 0.57, 35.19], [-10.11, -1.22, 34.07], [-4.28, 3.67, 34.07], [-2.89, 1.08, 33.85], [-8.77, -3.71, 33.85], [-8.85, -1.87, 32.96], [-1.33, 0.08, 32.94], [-1.42, 2.02, 31.7], [-7.19, -2.89, 31.72], [-8.69, -0.5, 31.58], [-2.93, 4.52, 31.59], [-2.73, 2.47, 30.27], [-7.5, -4.33, 30.47], [-10.44, -1.11, 29.31], [-4.37, 3.46, 29.32], [-2.71, 1.1, 29.23], [-8.54, -3.59, 29.21], [-3.0, 4.91, 27.87], [-5.85, 3.14, 48.75], [-5.65, 1.34, 48.35], [-8.49, 1.34, 48.31], [-7.23, -1.53, 47.94], [-4.52, -1.15, 47.99], [-4.54, 0.7, 47.1], [-5.66, -2.39, 47.03], [-5.79, -0.44, 45.87], [-2.89, -0.49, 45.85], [-4.33, 2.08, 45.72], [-7.19, 2.04, 45.72], [-7.07, 0.08, 44.5], [-5.96, 3.14, 44.48], [-5.89, 1.28, 43.58], [-8.66, 1.08, 43.58], [-7.17, -1.32, 43.36], [-4.35, -1.22, 43.36], [-4.46, 0.57, 42.24], [-5.68, -2.32, 42.24], [-2.97, -0.44, 41.13], [-5.79, -0.54, 41.12], [-7.13, 1.95, 40.91], [-4.36, 2.16, 40.91], [-5.96, 3.16, 39.99], [-7.05, 0.07, 39.99], [-8.68, 1.19, 38.8], [-5.8, 1.2, 38.8], [-4.36, -1.3, 38.63], [-7.24, -1.3, 38.63], [-5.62, -2.42, 37.43], [-4.51, 0.66, 37.43], [-2.92, -0.33, 36.52], [-5.69, -0.54, 36.52], [-7.23, 1.96, 36.3], [-4.42, 2.06, 36.3], [-7.12, 0.17, 35.19], [-5.9, 3.06, 35.19], [-5.79, 1.28, 34.07], [-8.6, 1.18, 34.07], [-7.22, -1.42, 33.85], [-4.45, -1.21, 33.85], [-4.53, 0.69, 32.93], [-5.61, -2.41, 32.95], [-5.74, -0.46, 31.74], [-2.9, -0.45, 31.7], [-4.36, 2.03, 31.52], [-7.22, 2.05, 31.55], [-7.09, 0.03, 30.45], [-5.93, 3.19, 30.32], [-6.04, 1.29, 29.43], [-8.7, 0.88, 29.54], [-6.89, -1.22, 29.13], [-4.26, -1.27, 29.04], [-5.54, -2.66, 28.37]], "relaxed_positions_A": [[-8.64, -4.99, 7.25], [-3.04, 1.57, 8.02], [-5.62, -3.24, 7.92], [-5.78, 1.7, 8.06], [-4.38, 4.12, 7.84], [-4.29, -0.86, 8.06], [-8.65, -3.25, 7.83], [-7.24, -0.86, 8.03], [-10.01, -0.86, 7.83], [-2.91, -1.68, 8.95], [-8.6, -1.64, 8.93], [-11.52, 0.0, 10.42], [-1.48, 2.47, 10.22], [-4.28, 2.51, 10.26], [-2.85, 0.03, 10.26], [-5.77, -0.0, 10.22], [-4.34, -2.5, 10.27], [-7.22, -2.53, 10.23], [-8.68, -0.0, 10.23], [-2.88, 1.66, 11.51], [-5.75, -3.32, 11.53], [-2.88, 3.28, 12.57], [-4.28, 0.85, 12.57], [-1.48, 0.85, 12.57], [-5.76, -1.71, 12.57], [-7.16, -4.14, 12.57], [-7.24, 0.85, 12.57], [-5.76, 3.33, 12.62], [-8.64, -1.66, 12.62], [0.0, 0.0, 13.8], [-5.76, 0.0, 13.8], [-2.88, 1.66, 14.98], [-5.76, -3.33, 14.98], [-5.76, 1.71, 15.03], [-4.36, 4.14, 15.03], [-4.28, -0.85, 15.03], [-8.64, -3.28, 15.03], [-7.24, -0.85, 15.03], [-10.04, -0.85, 15.03], [-5.76, 3.33, 16.07], [-8.64, -1.66, 16.07], [0.0, 0.0, 17.34], [-1.44, 2.49, 17.34], [-4.32, 2.49, 17.34], [-2.88, 0.0, 17.34], [-5.76, 0.0, 17.34], [-7.2, 2.49, 17.34], [-7.2, -2.49, 17.34], [-8.64, 0.0, 17.34], [-2.88, 1.66, 18.61], [-5.76, -3.33, 18.61], [-2.88, 3.28, 19.64], [-4.28, 0.85, 19.64], [-1.48, 0.85, 19.64], [-5.76, -1.71, 19.64], [-7.16, -4.14, 19.64], [-7.24, 0.85, 19.64], [-5.76, 3.33, 19.69], [-8.64, -1.66, 19.69], [0.0, 0.0, 20.87], [-5.76, 0.0, 20.87], [-2.88, 1.66, 22.05], [-5.76, -3.33, 22.05], [-5.76, 1.71, 22.1], [-4.36, 4.14, 22.1], [-4.28, -0.85, 22.1], [-8.64, -3.28, 22.1], [-7.24, -0.85, 22.1], [-10.04, -0.85, 22.1], [-5.75, 3.33, 23.15], [-8.66, -1.69, 23.15], [-2.9, 4.98, 24.39], [-10.06, -2.48, 24.39], [-4.31, 2.51, 24.38], [-2.88, 0.0, 24.4], [-5.75, 0.0, 24.38], [-7.19, 2.49, 24.43], [-7.18, -2.51, 24.39], [-8.6, 0.01, 24.47], [-2.87, 1.67, 25.72], [-8.69, 1.64, 25.62], [-2.87, 3.33, 26.63], [-4.33, 0.88, 26.63], [-1.44, 0.83, 26.63], [-5.83, -1.62, 26.67], [-7.17, -4.1, 26.75], [-7.31, 1.06, 26.9], [-2.82, -1.62, 26.73], [-8.73, -1.66, 27.13], [-5.69, 0.09, 27.82], [-10.18, 0.62, 48.76], [-9.99, -1.17, 48.36], [-4.18, 3.82, 48.33], [-2.92, 0.95, 47.95], [-8.86, -3.67, 48.01], [-8.88, -1.81, 47.11], [-1.35, 0.09, 47.04], [-1.49, 2.04, 45.88], [-7.22, -3.0, 45.86], [-8.66, -0.44, 45.73], [-2.88, 4.52, 45.73], [-2.76, 2.56, 44.51], [-10.3, 0.63, 44.49], [-10.22, -1.23, 43.59], [-4.35, 3.56, 43.59], [-2.86, 1.16, 43.37], [-8.68, -3.73, 43.37], [-8.79, -1.94, 42.25], [-1.37, 0.16, 42.25], [-7.31, -2.95, 41.14], [-1.48, 1.94, 41.14], [-2.82, 4.43, 40.92], [-8.69, -0.35, 40.92], [-10.29, 0.64, 40.0], [-2.75, 2.55, 40.01], [-4.37, 3.67, 38.81], [-10.13, -1.31, 38.81], [-8.7, -3.81, 38.64], [-2.93, 1.17, 38.64], [-1.31, 0.06, 37.45], [-8.85, -1.85, 37.45], [-7.25, -2.84, 36.53], [-1.38, 1.94, 36.53], [-2.92, 4.44, 36.32], [-8.75, -0.45, 36.31], [-2.81, 2.65, 35.2], [-10.24, 0.55, 35.2], [-10.12, -1.23, 34.08], [-4.29, 3.65, 34.09], [-2.91, 1.06, 33.86], [-8.78, -3.73, 33.86], [-8.87, -1.88, 32.97], [-1.34, 0.06, 32.95], [-1.42, 2.01, 31.72], [-7.2, -2.91, 31.74], [-8.69, -0.51, 31.59], [-2.93, 4.52, 31.61], [-2.74, 2.46, 30.28], [-7.51, -4.34, 30.47], [-10.44, -1.12, 29.32], [-4.38, 3.44, 29.35], [-2.73, 1.09, 29.25], [-8.55, -3.6, 29.21], [-2.97, 4.92, 27.84], [-5.86, 3.12, 48.76], [-5.66, 1.32, 48.36], [-8.5, 1.33, 48.33], [-7.25, -1.55, 47.95], [-4.54, -1.17, 48.01], [-4.56, 0.69, 47.11], [-5.67, -2.41, 47.04], [-5.81, -0.46, 45.88], [-2.9, -0.51, 45.86], [-4.34, 2.06, 45.73], [-7.2, 2.03, 45.73], [-7.08, 0.06, 44.51], [-5.98, 3.12, 44.49], [-5.9, 1.26, 43.59], [-8.67, 1.06, 43.59], [-7.18, -1.33, 43.37], [-4.36, -1.24, 43.37], [-4.47, 0.55, 42.25], [-5.69, -2.34, 42.25], [-2.99, -0.45, 41.14], [-5.8, -0.55, 41.14], [-7.14, 1.94, 40.92], [-4.37, 2.14, 40.92], [-5.97, 3.14, 40.0], [-7.07, 0.06, 40.01], [-8.69, 1.17, 38.81], [-5.81, 1.18, 38.81], [-4.37, -1.32, 38.64], [-7.25, -1.32, 38.64], [-5.63, -2.44, 37.45], [-4.53, 0.64, 37.45], [-2.93, -0.35, 36.53], [-5.7, -0.56, 36.53], [-7.24, 1.94, 36.32], [-4.43, 2.04, 36.31], [-7.13, 0.16, 35.2], [-5.92, 3.05, 35.2], [-5.8, 1.26, 34.08], [-8.62, 1.16, 34.09], [-7.23, -1.44, 33.86], [-4.46, -1.23, 33.86], [-4.54, 0.67, 32.93], [-5.61, -2.43, 32.95], [-5.75, -0.48, 31.75], [-2.91, -0.46, 31.72], [-4.36, 2.01, 31.54], [-7.22, 2.03, 31.57], [-7.1, 0.01, 30.46], [-5.95, 3.17, 30.34], [-6.03, 1.26, 29.46], [-8.7, 0.89, 29.56], [-6.91, -1.24, 29.14], [-4.27, -1.3, 29.05], [-5.56, -2.68, 28.35]], "largest_force_eV_per_A": 0.038}, "notes_on_the_results": {"warnings": ["Ba₃MgNb₂O₉'s bare levels, and so the dipole, are those of its partly filled plane, and may be far from a real surface's. So may the line-up, where the crystals hardly bond.", "MgNb₂O₆'s bare levels, and so the dipole, are those of its partly filled plane, and may be far from a real surface's. So may the line-up, where the crystals hardly bond.", "The joined cell has rearranged, moving an atom of Mg in MgNb₂O₆ by 1.3 Å, and another search could end elsewhere."]}, "run_times": ["structure search with the learned potential PET-MAD and D3 (198 atoms): 600 s on 16 vCPUs (AMD EPYC).", "r²SCAN+rVV10 potentials and edges of a bulk crystal in our DFT code, 2 runs (15 to 36 atoms): 7 to 8 s each on 16 vCPUs (AMD EPYC).", "HSE06 band edges of a bulk crystal in our DFT code (15 atoms): 10 s on 16 vCPUs (AMD EPYC).", "HSE06 band edges of a bulk crystal in our DFT code (36 atoms): 15 s on 60 vCPUs (AMD EPYC).", "r²SCAN+rVV10 relaxation of a slab in our DFT code, 3 runs (90 to 198 atoms): 139 to 872 s each on 16 vCPUs (Intel Xeon).", "r²SCAN+rVV10 single point of a slab in our DFT code, 3 runs (90 to 198 atoms): 51 to 697 s each on 16 vCPUs (Intel Xeon)."]}